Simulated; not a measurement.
{"series": "Wet etching by OH⁻, with 6 further water molecules: Si–NH₂, with NH₂ or OH on the centre", "what_changes": "the number of OH groups on the centre", "about": "These values are gathered from the members' own records, and the series may have further members that aren't given here. A pair of members is compared in the methods that have both. The methods disagree on it if two put it in opposite orders, each by more than any stated margin, and it's otherwise too close to tell if one is within that margin. Signs are counted likewise. A percentage is null where the mean size is within the margin. Agreement between methods doesn't show that they're right.", "quantities": [{"quantity": "the free-energy barrier at 25 °C, in kJ/mol, as the largest rise from the separate reactants, their complex or an intermediate", "methods_and_checks": ["Each cluster is a free molecule, whose name gives the bond that breaks after a dash, or as atoms 1 and 2 of its SMILES, and one step's rate isn't a film's etch rate. The functionals' values are def2-TZVPD single points by PySCF 2.15.1, in SMD water unless another continuum is named, on B3LYP-D4's structures, which a learned potential proposed, and with B3LYP-D4's vibrations. Any CCSD(T) is Psi4 1.11's DLPNO, with MP2's correction to the basis limit and ωB97M-V's solvation. The separate reactants are the cluster alone, and the etchant with its waters, each at 1 mol/L but for water, which is pure. Every method's barrier is along the path whose top is the lowest found by ωB97M-V, though it may start from a minimum beside that path, and every method's highest free energy is on that same path, which needn't be the lowest by the other methods. These calculations missed their check against measurements. ωB97M-V's barriers are 13 kJ/mol (17%) off on average for molecules in water, and order 49 of 53 clearly different pairs rightly, but its differences are about as far off as the measured ones are large. Against films' etch rates it's 27 kJ/mol (30%) off for Si, Ge and their compounds, and 44 (54%) too low for metals' oxides. It orders only 24 of 35 clear pairs of films rightly, and wrongly makes nitride faster than silica in dilute HF, and Ge slower than Si in H₂O₂.", "Water's own path also runs in such a bath, so a barrier above water's doesn't mean that this etchant slows the step."], "members": [{"member": "Si(NH₂)₃–NH₂", "note": "Associative.", "ωB97M-V": 61.3, "PBE0-D3(BJ)": 55.8, "r²SCAN-D4": 53.7, "LC-ωPBE-D3(BJ)": 61.1, "ωB97M-V in C-PCM": 71.9}, {"member": "Si(OH)₃–NH₂", "note": "Associative.", "ωB97M-V": 49.5, "PBE0-D3(BJ)": 53.2, "r²SCAN-D4": 46.0, "LC-ωPBE-D3(BJ)": 46.6, "ωB97M-V in C-PCM": 56.5}], "agreement": {"margin": 4.0, "all methods": {"on_each_member's_sign": {"agree": 2, "disagree": 0}, "on_each_pair's_order": {"agree": 0, "disagree": 0, "too_close_to_tell": 1}}, "PBE0-D3(BJ) against ωB97M-V": {"on_each_member's_sign": {"agree": 2, "disagree": 0}, "on_each_pair's_order": {"agree": 0, "disagree": 0, "too_close_to_tell": 1}, "mean_difference": -0.9, "mean_absolute_difference_as_percent_of_the_mean_size": 8.3, "mean_absolute_difference_in_changes_between_members_as_percent_of_their_mean_size": 78.0}, "r²SCAN-D4 against ωB97M-V": {"on_each_member's_sign": {"agree": 2, "disagree": 0}, "on_each_pair's_order": {"agree": 1, "disagree": 0}, "mean_difference": -5.55, "mean_absolute_difference_as_percent_of_the_mean_size": 10.0, "mean_absolute_difference_in_changes_between_members_as_percent_of_their_mean_size": 34.7}, "LC-ωPBE-D3(BJ) against ωB97M-V": {"on_each_member's_sign": {"agree": 2, "disagree": 0}, "on_each_pair's_order": {"agree": 1, "disagree": 0}, "mean_difference": -1.55, "mean_absolute_difference_as_percent_of_the_mean_size": 2.8, "mean_absolute_difference_in_changes_between_members_as_percent_of_their_mean_size": 22.9}, "ωB97M-V in C-PCM against ωB97M-V": {"on_each_member's_sign": {"agree": 2, "disagree": 0}, "on_each_pair's_order": {"agree": 1, "disagree": 0}, "mean_difference": 8.8, "mean_absolute_difference_as_percent_of_the_mean_size": 15.9, "mean_absolute_difference_in_changes_between_members_as_percent_of_their_mean_size": 30.5}}}, {"quantity": "the path's highest free energy above the separate reactants at 25 °C, in kJ/mol", "methods_and_checks": ["Each cluster is a free molecule, whose name gives the bond that breaks after a dash, or as atoms 1 and 2 of its SMILES, and one step's rate isn't a film's etch rate. The functionals' values are def2-TZVPD single points by PySCF 2.15.1, in SMD water unless another continuum is named, on B3LYP-D4's structures, which a learned potential proposed, and with B3LYP-D4's vibrations. Any CCSD(T) is Psi4 1.11's DLPNO, with MP2's correction to the basis limit and ωB97M-V's solvation. The separate reactants are the cluster alone, and the etchant with its waters, each at 1 mol/L but for water, which is pure. Every method's barrier is along the path whose top is the lowest found by ωB97M-V, though it may start from a minimum beside that path, and every method's highest free energy is on that same path, which needn't be the lowest by the other methods. These calculations missed their check against measurements. ωB97M-V's barriers are 13 kJ/mol (17%) off on average for molecules in water, and order 49 of 53 clearly different pairs rightly, but its differences are about as far off as the measured ones are large. Against films' etch rates it's 27 kJ/mol (30%) off for Si, Ge and their compounds, and 44 (54%) too low for metals' oxides. It orders only 24 of 35 clear pairs of films rightly, and wrongly makes nitride faster than silica in dilute HF, and Ge slower than Si in H₂O₂.", "Water's own path also runs in such a bath, so a barrier above water's doesn't mean that this etchant slows the step."], "members": [{"member": "Si(NH₂)₃–NH₂", "ωB97M-V": 61.3, "PBE0-D3(BJ)": 55.8, "r²SCAN-D4": 53.7, "LC-ωPBE-D3(BJ)": 61.1, "ωB97M-V in C-PCM": 71.9}, {"member": "Si(OH)₃–NH₂", "ωB97M-V": 40.5, "PBE0-D3(BJ)": 37.3, "r²SCAN-D4": 27.2, "LC-ωPBE-D3(BJ)": 42.8, "ωB97M-V in C-PCM": 43.1}], "agreement": {"margin": 4.0, "all methods": {"on_each_member's_sign": {"agree": 2, "disagree": 0}, "on_each_pair's_order": {"agree": 1, "disagree": 0}}, "PBE0-D3(BJ) against ωB97M-V": {"on_each_member's_sign": {"agree": 2, "disagree": 0}, "on_each_pair's_order": {"agree": 1, "disagree": 0}, "mean_difference": -4.35, "mean_absolute_difference_as_percent_of_the_mean_size": 8.5, "mean_absolute_difference_in_changes_between_members_as_percent_of_their_mean_size": 11.1}, "r²SCAN-D4 against ωB97M-V": {"on_each_member's_sign": {"agree": 2, "disagree": 0}, "on_each_pair's_order": {"agree": 1, "disagree": 0}, "mean_difference": -10.4, "mean_absolute_difference_as_percent_of_the_mean_size": 20.5, "mean_absolute_difference_in_changes_between_members_as_percent_of_their_mean_size": 27.4}, "LC-ωPBE-D3(BJ) against ωB97M-V": {"on_each_member's_sign": {"agree": 2, "disagree": 0}, "on_each_pair's_order": {"agree": 1, "disagree": 0}, "mean_difference": 1.05, "mean_absolute_difference_as_percent_of_the_mean_size": 2.5, "mean_absolute_difference_in_changes_between_members_as_percent_of_their_mean_size": 12.0}, "ωB97M-V in C-PCM against ωB97M-V": {"on_each_member's_sign": {"agree": 2, "disagree": 0}, "on_each_pair's_order": {"agree": 1, "disagree": 0}, "mean_difference": 6.6, "mean_absolute_difference_as_percent_of_the_mean_size": 13.0, "mean_absolute_difference_in_changes_between_members_as_percent_of_their_mean_size": 38.5}}}]}